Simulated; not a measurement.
{"formula": "Ti10Ge6C", "space_group": "P-31m", "property": "plasma frequency and Fermi velocity", "method": {"name": "r²SCAN", "program": "The DFT code and BoltzTraP2 26.3.1", "known_error": "In our tests on 28 metals, its plasma frequencies missed the measured ones by 13% in the median and were mostly too high, most of all in the magnets Fe and FeSn, at 1.7 and 2.6 times the measured."}, "notes": ["BoltzTraP2 interpolated the bands from 666 irreducible k-points. The sums over the Fermi surface are at 300 K, without spin–orbit coupling. The plasma frequency is Drude's, unscreened. All electrons are taken to have one mean free path λ, which isn't calculated. Correlations that make electrons heavier are left out."], "structure": {"cell": {"a": 7.529, "c": 5.22}, "sites": [["Ti", "2c", "1/3", "2/3", 0], ["Ti", "2d", "1/3", "2/3", 0.5], ["Ti", "6k", 0.2368, 0, 0.2394], ["Ge", "6k", 0.3977, 0, 0.7469], ["C", "1a", 0, 0, 0]], "relaxed_in": "r²SCAN", "starting_structure": "a guess, made by putting other elements into another crystal's structure, and relaxing or resizing it with learned potentials"}, "values": {"plasma_frequency_eV": 2.14, "rms_fermi_velocity_1e5_m_per_s": 2.29, "resistivity_times_mean_free_path_1e-16_ohm_m2": 27.0, "lowest_plasma_frequency_eV": 1.59, "highest_plasma_frequency_eV": 2.95, "resistivity_times_mean_free_path_along_best_axis_1e-16_ohm_m2": 16.4, "resistivity_times_mean_free_path_along_worst_axis_1e-16_ohm_m2": 40.0}, "ground_state": {"method": "r²SCAN", "program": "dft", "energy_above_hull_meV_per_atom": 0, "magnetic_order": "none"}, "notes_on_the_results": {"notes": ["The plasma frequency is 1.59 eV in the ab plane and 2.95 along c, with a root mean square of 2.14. On their own k-mesh, these sums have 0.50 states per eV and atom at the Fermi level.", "The resistivity times λ is 40.0 × 10⁻¹⁶ Ω m² in the ab plane and 16.4 along c, with a harmonic mean of 27.0."]}, "run_times": {"this_property": ["r²SCAN single point with band energies, 7 runs (17 atoms, 162 k-points): from 10 s (bands at 44 k-points) to 68 s (bands at 320 k-points) on 16 vCPUs, summing to 3.9 min.", "BoltzTraP2, band interpolation and Boltzmann transport, 4 runs (17 atoms, 10 bands): from 4 s (108 irreducible k-points) to 7 s (666 irreducible k-points) on 4 vCPUs (AMD EPYC), summing to 22 s.", "Together these used 64 vCPU-minutes."]}}